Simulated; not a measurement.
{"series": "Wet etching by OH⁻ with N(CH₃)₄⁺, with 3 further water molecules: Si–H, with OH or F on the centre", "what_changes": "the number of F groups on the centre", "about": "These values are gathered from the members' own records, and the series may have further members that aren't given here. A pair of members is compared in the methods that have both. The methods disagree on it if two put it in opposite orders, each by more than any stated margin, and it's otherwise too close to tell if one is within that margin. Signs are counted likewise. A percentage is null where the mean size is within the margin. Agreement between methods doesn't show that they're right.", "quantities": [{"quantity": "the free-energy barrier at 25 °C, in kJ/mol, as the largest rise from the separate reactants, their complex or an intermediate", "methods_and_checks": ["Each cluster is a free molecule, whose name gives the bond that breaks after a dash, or as atoms 1 and 2 of its SMILES, and one step's rate isn't a film's etch rate. The functionals' values are def2-TZVPD single points by PySCF 2.15.1, in SMD water unless another continuum is named, on B3LYP-D4's structures, which a learned potential proposed, and with B3LYP-D4's vibrations. Any CCSD(T) is Psi4 1.11's DLPNO, with MP2's correction to the basis limit and ωB97M-V's solvation. The separate reactants are the cluster alone, and the etchant with its waters, each at 1 mol/L but for water, which is pure. Every method's barrier is along the path whose top is the lowest found by ωB97M-V, though it may start from a minimum beside that path, and every method's highest free energy is on that same path, which needn't be the lowest by the other methods. These calculations missed their check against measurements. ωB97M-V's barriers are 13 kJ/mol (17%) off on average for molecules in water, and order 49 of 53 clearly different pairs rightly, but its differences are about as far off as the measured ones are large. Against films' etch rates it's 27 kJ/mol (30%) off for Si, Ge and their compounds, and 44 (54%) too low for metals' oxides. It orders only 24 of 35 clear pairs of films rightly, and wrongly makes nitride faster than silica in dilute HF, and Ge slower than Si in H₂O₂.", "Water's own path also runs in such a bath, so a barrier above water's doesn't mean that this etchant slows the step.", "The etchant's parts start together, and the cost of bringing them together from a dilute bath is left out."], "members": [{"member": "Si(OH)₃–H", "note": "Associative. Its zero leaves out the coming together of C₄H₁₂N⁺ and OH⁻ from a dilute bath, whose free energy is +6 kJ/mol by ωB97M-V at 1 mol/L, from three waters round each. Its record lists a doubt.", "ωB97M-V": 51.3, "PBE0-D3(BJ)": 56.4, "r²SCAN-D4": 54.9, "LC-ωPBE-D3(BJ)": 55.6, "ωB97M-V in C-PCM": 51.7}, {"member": "SiF₃–H", "note": "Associative. Its zero leaves out the coming together of C₄H₁₂N⁺ and OH⁻ from a dilute bath, whose free energy is +6 kJ/mol by ωB97M-V at 1 mol/L, from three waters round each. Its record lists a doubt.", "ωB97M-V": 101.0, "PBE0-D3(BJ)": 93.9, "r²SCAN-D4": 81.1, "LC-ωPBE-D3(BJ)": 98.8, "ωB97M-V in C-PCM": 110.2}], "agreement": {"margin": 4.0, "all methods": {"on_each_member's_sign": {"agree": 2, "disagree": 0}, "on_each_pair's_order": {"agree": 1, "disagree": 0}}, "PBE0-D3(BJ) against ωB97M-V": {"on_each_member's_sign": {"agree": 2, "disagree": 0}, "on_each_pair's_order": {"agree": 1, "disagree": 0}, "mean_difference": -1.0, "mean_absolute_difference_as_percent_of_the_mean_size": 8.0, "mean_absolute_difference_in_changes_between_members_as_percent_of_their_mean_size": 24.5}, "r²SCAN-D4 against ωB97M-V": {"on_each_member's_sign": {"agree": 2, "disagree": 0}, "on_each_pair's_order": {"agree": 1, "disagree": 0}, "mean_difference": -8.15, "mean_absolute_difference_as_percent_of_the_mean_size": 15.4, "mean_absolute_difference_in_changes_between_members_as_percent_of_their_mean_size": 47.3}, "LC-ωPBE-D3(BJ) against ωB97M-V": {"on_each_member's_sign": {"agree": 2, "disagree": 0}, "on_each_pair's_order": {"agree": 1, "disagree": 0}, "mean_difference": 1.05, "mean_absolute_difference_as_percent_of_the_mean_size": 4.3, "mean_absolute_difference_in_changes_between_members_as_percent_of_their_mean_size": 13.1}, "ωB97M-V in C-PCM against ωB97M-V": {"on_each_member's_sign": {"agree": 2, "disagree": 0}, "on_each_pair's_order": {"agree": 1, "disagree": 0}, "mean_difference": 4.8, "mean_absolute_difference_as_percent_of_the_mean_size": 6.3, "mean_absolute_difference_in_changes_between_members_as_percent_of_their_mean_size": 17.7}}}, {"quantity": "the path's highest free energy above the separate reactants at 25 °C, in kJ/mol", "methods_and_checks": ["Each cluster is a free molecule, whose name gives the bond that breaks after a dash, or as atoms 1 and 2 of its SMILES, and one step's rate isn't a film's etch rate. The functionals' values are def2-TZVPD single points by PySCF 2.15.1, in SMD water unless another continuum is named, on B3LYP-D4's structures, which a learned potential proposed, and with B3LYP-D4's vibrations. Any CCSD(T) is Psi4 1.11's DLPNO, with MP2's correction to the basis limit and ωB97M-V's solvation. The separate reactants are the cluster alone, and the etchant with its waters, each at 1 mol/L but for water, which is pure. Every method's barrier is along the path whose top is the lowest found by ωB97M-V, though it may start from a minimum beside that path, and every method's highest free energy is on that same path, which needn't be the lowest by the other methods. These calculations missed their check against measurements. ωB97M-V's barriers are 13 kJ/mol (17%) off on average for molecules in water, and order 49 of 53 clearly different pairs rightly, but its differences are about as far off as the measured ones are large. Against films' etch rates it's 27 kJ/mol (30%) off for Si, Ge and their compounds, and 44 (54%) too low for metals' oxides. It orders only 24 of 35 clear pairs of films rightly, and wrongly makes nitride faster than silica in dilute HF, and Ge slower than Si in H₂O₂.", "Water's own path also runs in such a bath, so a barrier above water's doesn't mean that this etchant slows the step.", "The etchant's parts start together, and the cost of bringing them together from a dilute bath is left out."], "members": [{"member": "Si(OH)₃–H", "ωB97M-V": 32.2, "PBE0-D3(BJ)": 34.7, "r²SCAN-D4": 29.2, "LC-ωPBE-D3(BJ)": 41.1, "ωB97M-V in C-PCM": 24.6}, {"member": "SiF₃–H", "ωB97M-V": 25.3, "PBE0-D3(BJ)": 28.0, "r²SCAN-D4": 23.5, "LC-ωPBE-D3(BJ)": 28.4, "ωB97M-V in C-PCM": 28.2}], "agreement": {"margin": 4.0, "all methods": {"on_each_member's_sign": {"agree": 2, "disagree": 0}, "on_each_pair's_order": {"agree": 0, "disagree": 0, "too_close_to_tell": 1}}, "PBE0-D3(BJ) against ωB97M-V": {"on_each_member's_sign": {"agree": 2, "disagree": 0}, "on_each_pair's_order": {"agree": 1, "disagree": 0}, "mean_difference": 2.6, "mean_absolute_difference_as_percent_of_the_mean_size": 9.0, "mean_absolute_difference_in_changes_between_members_as_percent_of_their_mean_size": 2.9}, "r²SCAN-D4 against ωB97M-V": {"on_each_member's_sign": {"agree": 2, "disagree": 0}, "on_each_pair's_order": {"agree": 1, "disagree": 0}, "mean_difference": -2.4, "mean_absolute_difference_as_percent_of_the_mean_size": 8.3, "mean_absolute_difference_in_changes_between_members_as_percent_of_their_mean_size": 17.4}, "LC-ωPBE-D3(BJ) against ωB97M-V": {"on_each_member's_sign": {"agree": 2, "disagree": 0}, "on_each_pair's_order": {"agree": 1, "disagree": 0}, "mean_difference": 6.0, "mean_absolute_difference_as_percent_of_the_mean_size": 20.9, "mean_absolute_difference_in_changes_between_members_as_percent_of_their_mean_size": 84.1}, "ωB97M-V in C-PCM against ωB97M-V": {"on_each_member's_sign": {"agree": 2, "disagree": 0}, "on_each_pair's_order": {"agree": 0, "disagree": 0, "too_close_to_tell": 1}, "mean_difference": -2.35, "mean_absolute_difference_as_percent_of_the_mean_size": 18.3, "mean_absolute_difference_in_changes_between_members_as_percent_of_their_mean_size": 152.2}}}]}